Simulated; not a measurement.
{"material": "Pm-3m ScPt(110) on P4/nmm BiOCl(001)", "family": "metals on semiconductors and insulators", "design": {"substrate": "BiOCl", "film": "ScPt", "fit": 1}, "method": "One abrupt interface between two stoichiometric slabs in vacuum, at 0 K, with the film strained to the substrate. Indices are on the axes of each space group's standard setting. Each crystal was relaxed beforehand in r²SCAN+rVV10 in VASP. The learned potential PET-MAD ranked its faces and endings, and with D3 chose the arrangement, and but for magnetic metals and some other magnets set the film's thinning and inner displacements and each slab's far face, which DFT holds as they are. r²SCAN+rVV10 in our DFT code (PAW, 480 eV, dipole correction) relaxed up to 6 Å on each side of the interface, and the same atoms of each slab alone, for up to three pairs of endings. The values are those of the pair with the highest work of separation less the cost of its two cuts, which is the potential's less what the bare slabs gain in DFT. Band edges are those of the unstrained bulk crystals in HSE06, plus any spin–orbit shift, lined up by the atoms' potentials in each slab's middle, and followed to the interface along any field there. The spin–orbit shifts of BiOCl are HSE06's own, on that build. They're how far the whole zone's edges move, against the mean potential, when the coupling is turned on.", "check_against_measurements": {"summary": "The barriers were compared with published measurements on 249 pairs, whatever face was measured and with a pair's two barriers related by its measured gap, and were 0.45 eV off for electrons and 0.53 for holes (root mean square), with the largest misses on wide gaps. Their differences between two substrates under one metal beat predicting none, though for electrons only narrowly without the gaps of over 5 eV, but those between two metals on one substrate didn't: they were 0.44 eV off against 0.38, though 70% of those measured at 0.2 eV or more had the right sign. The works were compared with those of 62 pairs, mostly from liquid drops on ceramics or glass and then raised by 28% (the median by which the solid metals' calculated surface energies exceed their liquids' measured surface tensions), and were 0.76 J/m² too high on average, most of all on nitrides, SiC and diamond, and their differences were worse than predicting none (1.04 against 0.54 J/m²). The dipole is unchecked. Where two metals' barriers were calculated to differ by 0.65 eV or more, the measured difference was typically a third of that, so a ranking of metals is the calculation's, and may not hold in real contacts. The 25 electron barriers that were calculated at 0.6 eV or less, with 1.5 eV or more for holes, were 0.5 eV too low on average. About a fifth of the library was added after this comparison: most of its magnets, ordered alloys and semimetals, every crystal of over 24 atoms, and those with Pr, Nd or a noble gas. Eleven electron barriers with those metals, seven of them Cr's, were then 0.77 eV off, or 0.43 without Cr on BN, which was 2.2 eV too low. Three more were stopped unfinished.", "properties": {"electron barrier": {"bar": "missed, with an error in a change of substrate of 0.63 eV, against a bar of 0.40 and 1.31 for predicting no change", "least_change_taken_as_resolved": "0.65 eV"}, "hole barrier": {"bar": "missed, with an error in a change of substrate of 0.80 eV, against a bar of 0.40 and 1.71 for predicting no change", "least_change_taken_as_resolved": "0.8 eV"}}, "failed": {"a barrier's change between two metals on one substrate": "an error of 0.44 eV, against a bar of 0.40 and 0.38 for predicting no change", "work of separation": "an error in a change of 1.04 J/m², against a bar of 0.45 and 0.54 for predicting no change"}}, "known_limit": "Against measurements of liquid metals on crystals with a gap, this method's works of separation did worse than predicting no change. They are those of ideal, clean faces, and can be many times the measured ones, above all on diamond, SiC and nitrides.", "warnings": ["Nothing tests how far the two crystals would react in time, or whether this interface could be grown. Other faces, endings or oxygen contents can give very different values."], "caution": "Some of these results are doubtful; see the notes after them.", "substrate": {"formula": "BiOCl", "space_group": "P4/nmm", "lattice_lengths_A": [3.893, 3.893, 7.352], "face": "(001)", "cells_in_the_ending": 1, "outer_planes_before_relaxing": "Cl, Bi at 1.3 Å, O₂ at 2.6 Å", "on_the_relaxed_bare_face": "each element's outermost atom lies at a depth of 0.0 Å for Cl, 1.4 Å for Bi and 2.6 Å for O", "hse06_gap_eV": 3.24, "r2scan_rvv10_gap_without_spin_orbit_coupling_eV": 3.0, "spin_orbit_coupling_included": true, "bare_ionisation_energy_eV": 8.22, "bare_electron_affinity_eV": 4.98}, "film": {"formula": "ScPt", "space_group": "Pm-3m", "lattice_lengths_A": [3.282, 3.282, 3.282], "face": "(110)", "cells_in_the_ending": 1, "outer_planes_before_relaxing": "ScPt, ScPt at 2.3 Å", "on_the_relaxed_bare_face": "each element's outermost atom lies at a depth of 0.0 Å for Sc and 0.2 Å for Pt", "note": "The lattice lengths are the unstrained crystal's, and the bare levels the strained film's.", "bare_work_function_eV": 3.69}, "fit": "6 cells of ScPt(110) on 6 of BiOCl(001), with [1-12] along [100], in 90.9 Å² and 168 atoms; the film is strained by +2.7% and −3.1% in the plane and +0.7% along its normal", "values": {"electron_barrier_eV": null, "hole_barrier_eV": null, "work_of_separation_J_per_m2": 0.61, "shortest_distance_across_A": 2.62, "interface_dipole_eV": null}, "standard_errors": {"electron_barrier_eV": null, "hole_barrier_eV": null, "interface_dipole_eV": null}, "definitions": {"electron_barrier_eV": "The substrate's conduction edge less the Fermi level.", "hole_barrier_eV": "The Fermi level less the substrate's valence edge.", "work_of_separation_J_per_m2": "The energy to part the interface into two relaxed slabs, with the film still strained.", "shortest_distance_across_A": "The shortest distance between an atom of the substrate and one of the film.", "interface_dipole_eV": "How far joining raises the film's levels against the substrate's, from where a common vacuum level puts them.", "standard_errors": "Rough allowances for tied endings, a field in a slab, charge in r²SCAN's bands or a semimetal's gap on the k-mesh. They aren't statistical, and leave out the method's own error."}, "search": ["the learned potential PET-MAD, with D3's dispersion, relaxed 32 placings, and has a work of separation of 0.82 J/m² for this one", "BiOCl ends, before relaxing and in one cell of its face, in Cl, Bi at 1.3 Å, O₂ at 2.6 Å", "ScPt ends, before relaxing and in one cell of its face, in ScPt, ScPt at 2.3 Å"], "other_endings": [], "bonding": "shortest distance across 2.62 Å (Sc–Cl, the film's atom first); contacts within 1.17 times their covalent radii and 0.7 Å of both atoms' shortest: Sc–Cl 6.6 per nm² at 2.62–2.95 Å", "structure": {"cell_A": [[7.786, 0.0, 0.0], [0.0, 11.679, 0.0], [0.0, 0.0, 46.08]], "symbols": "Cl Bi O O Bi Cl Cl Bi O O Bi Cl Cl Bi O O Bi Cl Cl Bi O O Bi Cl Cl Bi O O Bi Cl Cl Bi O O Bi Cl Cl Bi O O Bi Cl Cl Bi O O Bi Cl Cl Bi O O Bi Cl Cl Bi O O Bi Cl Cl Bi O O Bi Cl Cl Bi O O Bi Cl Cl Bi O O Bi Cl Cl Bi O O Bi Cl Cl Bi O O Bi Cl Cl Bi O O Bi Cl Cl Bi O O Bi Cl Cl Bi O O Bi Cl Sc Pt Sc Pt Sc Pt Sc Pt Sc Pt Sc Pt Sc Pt Sc Pt Sc Pt Sc Pt Sc Pt Sc Pt Sc Pt Sc Pt Sc Pt Sc Pt Sc Pt Sc Pt Sc Pt Sc Pt Sc Pt Sc Pt Sc Pt Sc Pt Sc Pt Sc Pt Sc Pt Sc Pt Sc Pt Sc Pt", "substrate_atoms": 108, "positions_from_the_learned_potential_A": [[1.95, 0.0, 7.09], [7.78, 1.95, 8.47], [7.78, 0.0, 9.72], [1.94, 1.95, 9.72], [1.94, 0.0, 10.97], [0.0, 1.95, 12.31], [1.95, 0.0, 14.48], [0.0, 1.95, 15.82], [0.0, 0.0, 17.07], [1.95, 1.95, 17.07], [1.95, 0.0, 18.33], [0.0, 1.95, 19.66], [1.95, 0.0, 21.84], [0.01, 1.96, 23.03], [0.0, 0.0, 24.35], [1.95, 1.94, 24.35], [1.95, 0.0, 25.52], [0.18, 1.82, 27.11], [1.95, 3.9, 7.09], [7.78, 5.84, 8.47], [7.78, 3.9, 9.72], [1.94, 5.84, 9.72], [1.94, 3.9, 10.97], [0.0, 5.84, 12.31], [1.95, 3.89, 14.48], [0.0, 5.84, 15.82], [0.0, 3.89, 17.07], [1.95, 5.84, 17.07], [1.95, 3.89, 18.33], [0.0, 5.84, 19.66], [1.95, 3.89, 21.84], [7.78, 5.84, 23.02], [0.01, 3.9, 24.35], [1.94, 5.85, 24.33], [1.96, 3.91, 25.55], [0.0, 5.85, 27.22], [1.95, 7.79, 7.09], [7.78, 9.73, 8.47], [7.78, 7.79, 9.72], [1.94, 9.73, 9.72], [1.94, 7.79, 10.97], [0.0, 9.73, 12.31], [1.95, 7.79, 14.48], [0.0, 9.73, 15.82], [0.0, 7.79, 17.07], [1.95, 9.73, 17.07], [1.95, 7.79, 18.33], [0.0, 9.73, 19.66], [1.95, 7.79, 21.84], [7.78, 9.72, 23.04], [7.78, 7.78, 24.35], [1.94, 9.73, 24.35], [1.96, 7.78, 25.49], [7.57, 9.85, 27.11], [5.84, 0.0, 7.09], [3.89, 1.95, 8.47], [3.89, 0.0, 9.72], [5.84, 1.95, 9.72], [5.84, 0.0, 10.97], [3.89, 1.95, 12.31], [5.84, 0.0, 14.48], [3.89, 1.95, 15.82], [3.89, 0.0, 17.07], [5.84, 1.95, 17.07], [5.84, 0.0, 18.33], [3.89, 1.95, 19.66], [5.84, 0.0, 21.84], [3.88, 1.94, 23.02], [3.89, 0.0, 24.35], [5.85, 1.96, 24.34], [5.86, 0.02, 25.52], [3.86, 2.08, 27.04], [5.84, 3.9, 7.09], [3.89, 5.84, 8.47], [3.89, 3.9, 9.72], [5.84, 5.84, 9.72], [5.84, 3.9, 10.97], [3.89, 5.84, 12.31], [5.84, 3.89, 14.48], [3.89, 5.84, 15.82], [3.89, 3.89, 17.07], [5.84, 5.84, 17.07], [5.84, 3.89, 18.33], [3.89, 5.84, 19.66], [5.84, 3.89, 21.84], [3.89, 5.85, 23.01], [3.89, 3.89, 24.33], [5.85, 5.84, 24.33], [5.82, 3.91, 25.48], [3.91, 5.84, 26.89], [5.84, 7.79, 7.09], [3.89, 9.73, 8.47], [3.89, 7.79, 9.72], [5.84, 9.73, 9.72], [5.84, 7.79, 10.97], [3.89, 9.73, 12.31], [5.84, 7.79, 14.48], [3.89, 9.73, 15.82], [3.89, 7.79, 17.07], [5.84, 9.73, 17.07], [5.84, 7.79, 18.33], [3.89, 9.73, 19.66], [5.84, 7.79, 21.84], [3.9, 9.74, 23.02], [3.89, 7.79, 24.33], [5.83, 9.74, 24.36], [5.83, 7.78, 25.55], [3.92, 9.59, 27.08], [6.36, 10.63, 38.99], [1.17, 9.65, 38.75], [7.66, 8.68, 36.64], [7.66, 11.6, 36.69], [6.35, 10.64, 34.34], [1.16, 9.66, 34.34], [7.67, 8.68, 32.05], [7.67, 11.58, 31.95], [6.43, 10.5, 29.56], [1.24, 9.74, 30.01], [6.36, 4.79, 38.99], [1.17, 3.82, 38.75], [7.66, 2.84, 36.64], [7.66, 5.76, 36.69], [6.35, 4.8, 34.34], [1.16, 3.82, 34.34], [7.66, 2.83, 32.04], [7.67, 5.75, 31.96], [6.43, 4.76, 29.62], [1.27, 3.86, 30.02], [1.17, 0.9, 38.99], [3.76, 11.6, 38.75], [2.47, 10.63, 36.64], [2.47, 1.87, 36.69], [1.16, 0.9, 34.34], [3.76, 11.61, 34.34], [2.48, 10.63, 32.08], [2.47, 1.86, 31.97], [1.11, 1.0, 29.57], [3.75, 11.59, 29.99], [1.17, 6.74, 38.99], [3.76, 5.76, 38.75], [2.47, 4.79, 36.64], [2.47, 7.7, 36.69], [1.16, 6.74, 34.34], [3.76, 5.77, 34.34], [2.5, 4.79, 32.07], [2.46, 7.7, 31.96], [1.12, 6.75, 29.6], [3.77, 5.74, 29.97], [3.77, 2.84, 38.99], [6.36, 1.87, 38.75], [5.06, 0.9, 36.64], [5.06, 3.81, 36.69], [3.76, 2.85, 34.34], [6.35, 1.88, 34.34], [5.06, 0.86, 32.07], [5.09, 3.78, 31.95], [3.8, 2.79, 29.56], [6.3, 1.75, 30.0], [3.77, 8.68, 38.99], [6.36, 7.71, 38.75], [5.06, 6.74, 36.64], [5.06, 9.65, 36.69], [3.76, 8.69, 34.34], [6.35, 7.72, 34.34], [5.05, 6.71, 32.08], [5.07, 9.62, 31.96], [3.76, 8.69, 29.56], [6.29, 7.64, 30.03]], "relaxed_positions_A": [[1.95, 0.0, 7.09], [7.78, 1.95, 8.47], [7.78, 0.0, 9.72], [1.94, 1.95, 9.72], [1.94, 0.0, 10.97], [0.0, 1.95, 12.31], [1.95, 0.0, 14.48], [0.0, 1.95, 15.82], [0.0, 0.0, 17.07], [1.95, 1.95, 17.07], [1.95, 0.0, 18.33], [0.0, 1.95, 19.66], [1.95, 0.0, 21.84], [0.0, 1.95, 23.15], [-0.0, -0.0, 24.42], [1.96, 1.94, 24.41], [1.94, -0.01, 25.61], [0.19, 1.8, 27.11], [1.95, 3.9, 7.09], [7.78, 5.84, 8.47], [7.78, 3.9, 9.72], [1.94, 5.84, 9.72], [1.94, 3.9, 10.97], [0.0, 5.84, 12.31], [1.95, 3.89, 14.48], [0.0, 5.84, 15.82], [0.0, 3.89, 17.07], [1.95, 5.84, 17.07], [1.95, 3.89, 18.33], [0.0, 5.84, 19.66], [1.95, 3.89, 21.84], [7.78, 5.84, 23.14], [0.01, 3.89, 24.42], [1.93, 5.84, 24.41], [1.95, 3.9, 25.65], [-0.0, 5.83, 27.26], [1.95, 7.79, 7.09], [7.78, 9.73, 8.47], [7.78, 7.79, 9.72], [1.94, 9.73, 9.72], [1.94, 7.79, 10.97], [0.0, 9.73, 12.31], [1.95, 7.79, 14.48], [0.0, 9.73, 15.82], [0.0, 7.79, 17.07], [1.95, 9.73, 17.07], [1.95, 7.79, 18.33], [0.0, 9.73, 19.66], [1.95, 7.79, 21.84], [7.78, 9.72, 23.14], [7.77, 7.79, 24.41], [1.94, 9.72, 24.41], [1.96, 7.78, 25.6], [7.56, 9.85, 27.12], [5.84, 0.0, 7.09], [3.89, 1.95, 8.47], [3.89, 0.0, 9.72], [5.84, 1.95, 9.72], [5.84, 0.0, 10.97], [3.89, 1.95, 12.31], [5.84, 0.0, 14.48], [3.89, 1.95, 15.82], [3.89, 0.0, 17.07], [5.84, 1.95, 17.07], [5.84, 0.0, 18.33], [3.89, 1.95, 19.66], [5.84, 0.0, 21.84], [3.88, 1.94, 23.13], [3.89, -0.0, 24.4], [5.84, 1.95, 24.41], [5.84, 0.0, 25.61], [3.85, 2.09, 27.09], [5.84, 3.9, 7.09], [3.89, 5.84, 8.47], [3.89, 3.9, 9.72], [5.84, 5.84, 9.72], [5.84, 3.9, 10.97], [3.89, 5.84, 12.31], [5.84, 3.89, 14.48], [3.89, 5.84, 15.82], [3.89, 3.89, 17.07], [5.84, 5.84, 17.07], [5.84, 3.89, 18.33], [3.89, 5.84, 19.66], [5.84, 3.89, 21.84], [3.89, 5.84, 23.15], [3.89, 3.88, 24.4], [5.86, 5.83, 24.41], [5.82, 3.89, 25.6], [3.91, 5.84, 26.92], [5.84, 7.79, 7.09], [3.89, 9.73, 8.47], [3.89, 7.79, 9.72], [5.84, 9.73, 9.72], [5.84, 7.79, 10.97], [3.89, 9.73, 12.31], [5.84, 7.79, 14.48], [3.89, 9.73, 15.82], [3.89, 7.79, 17.07], [5.84, 9.73, 17.07], [5.84, 7.79, 18.33], [3.89, 9.73, 19.66], [5.84, 7.79, 21.84], [3.9, 9.73, 23.13], [3.9, 7.79, 24.4], [5.82, 9.74, 24.41], [5.83, 7.78, 25.64], [3.92, 9.56, 27.12], [6.36, 10.66, 38.98], [1.17, 9.68, 38.74], [7.66, 8.71, 36.64], [7.66, 11.63, 36.68], [6.35, 10.67, 34.33], [1.16, 9.69, 34.33], [7.68, 8.69, 32.04], [7.68, 11.59, 31.96], [6.42, 10.56, 29.61], [1.23, 9.69, 29.96], [6.36, 4.82, 38.98], [1.17, 3.85, 38.74], [7.66, 2.87, 36.64], [7.66, 5.79, 36.68], [6.35, 4.83, 34.33], [1.16, 3.85, 34.33], [7.67, 2.84, 32.04], [7.68, 5.76, 32.0], [6.41, 4.8, 29.66], [1.24, 3.82, 29.98], [1.17, 0.93, 38.98], [3.76, 11.63, 38.74], [2.47, 10.66, 36.64], [2.47, 1.9, 36.68], [1.16, 0.93, 34.33], [3.76, 11.64, 34.33], [2.49, 10.64, 32.04], [2.49, 1.85, 32.02], [1.15, 0.97, 29.61], [3.79, 11.6, 29.97], [1.17, 6.77, 38.98], [3.76, 5.79, 38.74], [2.47, 4.82, 36.64], [2.47, 7.73, 36.68], [1.16, 6.77, 34.33], [3.76, 5.8, 34.33], [2.51, 4.79, 32.05], [2.47, 7.69, 31.97], [1.15, 6.73, 29.64], [3.78, 5.76, 29.94], [3.76, 2.87, 38.98], [6.36, 1.9, 38.74], [5.06, 0.93, 36.64], [5.06, 3.84, 36.68], [3.76, 2.88, 34.33], [6.35, 1.91, 34.33], [5.09, 0.89, 32.04], [5.11, 3.82, 31.97], [3.8, 2.8, 29.62], [6.35, 1.85, 29.94], [3.76, 8.71, 38.98], [6.36, 7.74, 38.74], [5.06, 6.76, 36.64], [5.06, 9.68, 36.68], [3.76, 8.72, 34.33], [6.35, 7.75, 34.33], [5.06, 6.74, 32.05], [5.09, 9.65, 32.01], [3.78, 8.72, 29.61], [6.34, 7.7, 29.99]], "largest_force_eV_per_A": 0.079}, "notes_on_the_results": {"warnings": ["The Fermi level has reached r²SCAN's own conduction band, whose carriers hold it back, so the barriers are less sure. The edges are read just behind the relaxed atoms.", "The comparison with measurements had no search of the whole zone, and took every spin–orbit shift from r²SCAN, so it doesn't test how the edges of BiOCl are found here."], "why_null": "Values of electron_barrier_eV, hole_barrier_eV and interface_dipole_eV that aren't known to be sound are left out."}, "run_times": ["structure search with the learned potential PET-MAD and D3 (168 atoms): 376 s on 16 vCPUs (AMD EPYC).", "r²SCAN+rVV10 potentials and edges of a bulk crystal in our DFT code (6 atoms): 4 s on 16 vCPUs (AMD EPYC).", "HSE06 band edges of a bulk crystal in our DFT code (6 atoms): 6 s on 16 vCPUs (AMD EPYC).", "r²SCAN+rVV10 relaxation of a slab in our DFT code, 3 runs (60 to 168 atoms): 32 to 558 s each on 16 vCPUs (AMD EPYC).", "r²SCAN+rVV10 single point of a slab in our DFT code (168 atoms): 286 s on 60 vCPUs (Intel Xeon).", "r²SCAN+rVV10 single point of a slab in our DFT code, 2 runs (60 to 108 atoms): 31 to 105 s each on 16 vCPUs (AMD EPYC).", "HSE06 band edges of BiOCl, at listed points and over the zone, in our DFT code (6 atoms): 12 s on 16 vCPUs (AMD EPYC).", "HSE06 band edges of BiOCl over the zone, without and with spin–orbit coupling, each started from r²SCAN, in our DFT code (6 atoms): 32 s on 16 vCPUs (Intel Xeon)."]}